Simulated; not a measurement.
{"material": "amorphous Al₄₉Si₄₀Sr₁₁ oxynitride with 6% N", "family": "silicate, aluminate and oxynitride glasses", "design": {"Al": 49, "Mg": 0, "Sr": 11, "La": 0, "Y": 0, "Sc": 0, "Ta": 0, "Ti": 0, "nitrogen": 6}, "nominal_atomic_percent": {"Al": 18.87, "Si": 15.4, "Sr": 4.24, "O": 57.81, "N": 3.69}, "method": "One small cell of this glass, which a learned potential quenched from the melt. r²SCAN in the DFT code relaxed the atoms without spin, in a cell whose volume the potential had set, and HSE06 was run on the result. A gap lies between a cell's highest filled and lowest empty levels at Γ, so tail and defect states count. The formation energy is from the elements' crystals and O₂ and N₂ molecules, with no correction. The quench is many orders of magnitude faster than any real melt's, and the glass has no hydrogen or pores, so a deposited film may be denser or lighter. This composition may crystallise, unmix or lose nitrogen when it is really melted.", "check_against_measurements": "None of these values has been checked against measurements.", "atoms_in_the_cell": {"Al": 15, "N": 3, "O": 47, "Si": 13, "Sr": 3}, "shows_crystalline_order": false, "formation_energy_ev_per_atom": -2.911, "r2scan_gap_ev": 3.719, "hse06_gap_ev": 4.648, "relaxation": {"converged": true, "steps": 14, "energy_change_ev": -0.131, "largest_force_left_ev_per_angstrom": 0.044}, "structure_from_the_learned_potential": {"cubic_cell_side_angstrom": 10.267, "positions_angstrom": {"Al": [[3.355, 8.383, 5.502], [0.224, 8.911, 9.255], [3.302, 8.846, 8.473], [2.03, 1.034, 4.169], [0.892, 3.675, 4.48], [5.297, 9.299, 0.862], [2.008, 6.524, 9.004], [6.076, 8.675, 7.976], [8.809, 3.612, 2.557], [4.535, 4.895, 1.61], [5.961, 1.997, 2.22], [6.35, 8.001, 5.369], [9.349, 6.219, 4.088], [4.2, 3.485, 7.579], [4.34, 1.907, 0.204]], "N": [[8.809, 10.105, 2.71], [8.225, 4.81, 3.853], [1.486, 0.282, 2.362]], "O": [[3.582, 0.194, 7.767], [10.004, 2.757, 3.533], [2.794, 1.173, 0.129], [0.181, 3.783, 8.924], [7.246, 2.416, 5.844], [4.752, 2.182, 6.379], [6.79, 8.564, 1.477], [3.848, 8.943, 1.742], [9.41, 7.766, 8.391], [10.263, 1.06, 0.529], [8.677, 7.408, 2.958], [5.565, 1.503, 3.861], [2.329, 2.712, 4.25], [4.693, 3.108, 1.452], [5.248, 4.843, 7.692], [3.67, 6.915, 8.385], [4.929, 8.402, 6.358], [7.441, 8.293, 6.765], [1.431, 3.149, 1.029], [5.482, 0.788, 0.98], [6.851, 9.048, 4.124], [3.062, 6.878, 4.73], [9.842, 9.066, 6.072], [7.504, 2.636, 2.066], [0.496, 10.245, 8.162], [1.398, 5.627, 0.087], [9.917, 8.813, 0.62], [1.861, 8.266, 9.357], [9.211, 6.6, 5.836], [1.058, 0.702, 5.58], [5.616, 4.023, 4.599], [1.708, 7.782, 2.767], [6.366, 6.986, 8.704], [9.448, 4.517, 1.096], [6.258, 0.179, 7.685], [0.277, 3.813, 6.186], [4.827, 2.271, 8.8], [0.837, 5.515, 3.891], [2.525, 3.569, 7.655], [3.021, 9.671, 4.205], [5.993, 5.497, 2.385], [3.141, 5.465, 2.468], [4.901, 8.956, 9.417], [4.733, 5.429, 10.228], [6.394, 6.353, 4.968], [1.209, 5.833, 7.636], [2.164, 8.741, 6.746]], "Si": [[10.013, 10.104, 1.625], [1.496, 1.522, 0.984], [2.572, 9.161, 2.645], [5.033, 6.05, 8.791], [1.059, 4.231, 7.563], [7.775, 8.804, 2.808], [0.914, 9.823, 6.684], [0.536, 4.268, 0.214], [6.571, 5.185, 3.853], [4.922, 1.026, 7.654], [5.844, 2.487, 5.087], [9.025, 7.869, 6.816], [2.259, 6.356, 3.441]], "Sr": [[8.154, 6.711, 0.496], [7.918, 4.592, 6.582], [8.816, 0.946, 4.847]]}}, "structure_relaxed_by_dft": {"cubic_cell_side_angstrom": 10.267, "positions_angstrom": {"Al": [[3.362, 8.388, 5.482], [0.22, 8.905, 9.242], [3.3, 8.855, 8.471], [2.036, 1.053, 4.167], [0.923, 3.667, 4.477], [5.276, 9.307, 0.85], [1.984, 6.53, 8.997], [6.089, 8.683, 7.952], [8.818, 3.575, 2.589], [4.514, 4.905, 1.63], [5.944, 2.006, 2.224], [6.367, 7.992, 5.36], [9.334, 6.226, 4.06], [4.215, 3.486, 7.568], [4.318, 1.908, 0.21]], "N": [[8.768, 10.123, 2.678], [8.218, 4.804, 3.858], [1.468, 0.319, 2.365]], "O": [[3.595, 0.198, 7.758], [10.021, 2.742, 3.56], [2.778, 1.157, 0.135], [0.176, 3.813, 8.913], [7.273, 2.386, 5.811], [4.781, 2.174, 6.394], [6.751, 8.541, 1.467], [3.826, 8.957, 1.735], [9.455, 7.772, 8.336], [10.239, 1.141, 0.57], [8.629, 7.386, 2.921], [5.554, 1.488, 3.859], [2.371, 2.727, 4.242], [4.667, 3.124, 1.446], [5.273, 4.826, 7.731], [3.673, 6.878, 8.42], [4.94, 8.425, 6.341], [7.466, 8.336, 6.739], [1.468, 3.169, 1.023], [5.474, 0.797, 0.976], [6.851, 9.025, 4.097], [3.076, 6.885, 4.705], [9.879, 9.063, 6.024], [7.464, 2.688, 2.079], [0.506, 10.243, 8.151], [1.434, 5.604, 0.075], [9.962, 8.87, 0.61], [1.868, 8.267, 9.351], [9.189, 6.609, 5.805], [1.077, 0.728, 5.584], [5.612, 3.994, 4.596], [1.678, 7.812, 2.764], [6.371, 7.007, 8.655], [9.456, 4.48, 1.109], [6.285, 0.191, 7.711], [0.315, 3.813, 6.185], [4.822, 2.268, 8.806], [0.835, 5.528, 3.881], [2.546, 3.585, 7.7], [3.016, 9.68, 4.193], [5.96, 5.5, 2.45], [3.11, 5.491, 2.444], [4.901, 8.965, 9.397], [4.933, 5.495, 0.019], [6.39, 6.333, 5.026], [1.225, 5.844, 7.608], [2.183, 8.742, 6.739]], "Si": [[9.987, 10.14, 1.606], [1.49, 1.547, 0.99], [2.548, 9.185, 2.63], [5.057, 6.057, 8.785], [1.08, 4.246, 7.566], [7.768, 8.799, 2.772], [0.933, 9.828, 6.672], [0.542, 4.273, 0.219], [6.564, 5.174, 3.916], [4.942, 1.023, 7.675], [5.86, 2.47, 5.082], [9.048, 7.882, 6.782], [2.236, 6.388, 3.42]], "Sr": [[7.668, 6.346, 0.751], [8.051, 4.504, 6.57], [8.828, 0.892, 4.85]]}}, "run_times": ["a learned potential's quench at 7 K/ps in LAMMPS, 4 melts to a run, 4 runs (397 to 400 atoms): 3,879 to 4,170 s each on 4 vCPUs (AMD EPYC).", "a learned potential's quench of 6 small cells in LAMMPS (78 atoms): 204 s on 4 vCPUs (AMD EPYC).", "r²SCAN relaxation, 6 runs (78 to 81 atoms): 41 to 114 s each on 16 vCPUs (AMD EPYC, Intel Xeon).", "r²SCAN single point, 6 runs (78 to 81 atoms): 5 to 19 s each on 16 vCPUs (AMD EPYC, Intel Xeon).", "HSE06 single point, 6 runs (78 to 81 atoms): 17 to 44 s each on 16 vCPUs (AMD EPYC, Intel Xeon)."]}